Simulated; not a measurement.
{"material": "F-43m AlP(111)A on P-3m1 Pr₂O₃(0001)", "family": "junctions of semiconductors and insulators", "design": {"substrate": "Pr2O3", "film": "AlP", "fit": 1}, "method": "One abrupt interface between two stoichiometric slabs in vacuum, at 0 K, with the film strained to the substrate. Indices are on the axes of each space group's standard setting. Each crystal was relaxed beforehand in r²SCAN+rVV10 in VASP. The learned potential PET-MAD ranked its faces and endings, and with D3 chose the arrangement, and but for magnetic metals and some other magnets set the film's thinning and inner displacements and each slab's far face, which DFT holds as they are. r²SCAN+rVV10 in our DFT code (PAW, 480 eV, dipole correction) relaxed up to 6 Å on each side of the interface, and the same atoms of each slab alone, for up to three pairs of endings. The values are those of the pair with the highest work of separation less the cost of its two cuts, which is the potential's less what the bare slabs gain in DFT. Band edges are those of the unstrained bulk crystals in HSE06, plus any spin–orbit shift from r²SCAN in VASP, lined up by the atoms' potentials in each slab's middle, and followed to the interface along any field there.", "check_against_measurements": {"summary": "The valence offsets were compared with published measurements on 103 pairs, whatever face was measured, and the conduction offsets on 40, many of them derived from measured gaps. They were 0.91 and 0.93 eV off (root mean square). Half of the valence offsets were within 0.38 eV, but 19 missed by over 1 eV, and the worst by 3.9 eV. Sorted afterwards, those with a face that is said to be made neutral by a partly filled plane, or with a warning of a field, did no better than predicting no change, and those with a gap of over 6 eV were about 1.2 eV off. The work and the dipole are unchecked. About a fifth of the library was added after this comparison: most of its magnets, ordered alloys and semimetals, every crystal of over 24 atoms, and those with Pr, Nd or a noble gas.", "properties": {"valence offset": {"bar": "missed, with a mean error in a change of 0.92 eV, against a bar of 0.35 and 1.76 for predicting no change", "least_change_taken_as_resolved": "0.95 eV"}, "conduction offset": {"bar": "missed, with a mean error in a change of 0.70 eV, against a bar of 0.35 and 1.42 for predicting no change", "least_change_taken_as_resolved": "0.95 eV"}}}, "known_limit": "Our DFT code often warns that a k-mesh, which is shifted off Γ, lacks the crystal's symmetry. For 107 bulk crystals with that warning, the HSE06 gaps were within 0.1 eV of VASP's. Its effect on the slabs is untested.", "warnings": ["The 4f electrons of Pr are held in the core, as for a trivalent atom, by pslibrary's PAW files with an added f projector that was set by agreement with VASP.", "In real Pr₂O₃, 4f levels can lie inside this gap, which may then be narrower by over 1 eV, with a higher valence edge, and neither code has them.", "Nothing tests how far the two crystals would react in time, or whether this interface could be grown. Other faces, endings or oxygen contents can give very different values."], "caution": "Some of these results are doubtful; see the notes after them.", "substrate": {"formula": "Pr2O3", "space_group": "P-3m1", "lattice_lengths_A": [3.882, 3.882, 6.031], "face": "(0001)", "cells_in_the_ending": 1, "outer_planes_before_relaxing": "O, Pr at 0.6 Å, O at 2.1 Å", "on_the_relaxed_bare_face": "each element's outermost atom lies at a depth of 0.0 Å for O and 0.6 Å for Pr", "hse06_gap_eV": 5.2, "r2scan_rvv10_gap_without_spin_orbit_coupling_eV": 4.14, "spin_orbit_coupling_included": true, "bare_ionisation_energy_eV": 6.62, "bare_electron_affinity_eV": 1.43}, "film": {"formula": "AlP", "space_group": "F-43m", "lattice_lengths_A": [5.464, 5.464, 5.464], "face": "(111)A", "cells_in_the_ending": 4, "outer_planes_before_relaxing": "Al₃, P₄ at 0.8 Å", "on_the_relaxed_bare_face": "each element's outermost atom lies at a depth of 0.0 Å for Al and 0.1 Å for P", "note": "The lattice lengths are the unstrained crystal's, and the bare levels the strained film's.", "hse06_gap_eV": 2.27, "r2scan_rvv10_gap_without_spin_orbit_coupling_eV": 1.86, "spin_orbit_coupling_included": false, "bare_ionisation_energy_eV": 5.44, "bare_electron_affinity_eV": 3.17}, "fit": "4 cells of AlP(111)A on 4 of Pr₂O₃(0001), with [1-10] along [11-20], in 52.2 Å² and 116 atoms; the film is strained by +0.5% and +0.5% in the plane and −0.1% along its normal", "values": {"valence_offset_eV": 2.49, "conduction_offset_eV": -0.44, "work_of_separation_J_per_m2": 2.08, "shortest_distance_across_A": 1.83, "interface_dipole_eV": 1.31, "alignment": "straddling (type I), with the lower conduction edge in AlP and the higher valence edge in AlP"}, "standard_errors": {}, "definitions": {"valence_offset_eV": "The film's valence edge less the substrate's.", "conduction_offset_eV": "The film's conduction edge less the substrate's.", "work_of_separation_J_per_m2": "The energy to part the interface into two relaxed slabs, with the film still strained.", "shortest_distance_across_A": "The shortest distance between an atom of the substrate and one of the film.", "interface_dipole_eV": "How far joining raises the film's levels against the substrate's, from where a common vacuum level puts them."}, "search": ["the learned potential PET-MAD, with D3's dispersion, relaxed 32 placings of 2 pairs of endings, and has a work of separation of 2.05 J/m² for this one", "Pr₂O₃ ends, before relaxing and in one cell of its face, in O, Pr at 0.6 Å, O at 2.1 Å", "AlP(111)A is made neutral by a partly filled outer plane, and ends, before relaxing and in 4 cells of its face, in Al₃, P₄ at 0.8 Å", "the potential has no spin, and was given La in place of Pr"], "other_endings": ["in the same DFT with AlP ending in P, Al₄ at 2.4 Å, which ranks 1.05 J/m² behind: valence offset +2.33 eV, conduction offset −0.60 eV, dipole +2.27 eV and work of separation 1.22 J/m², with a bare ionisation energy of 6.56 eV for AlP and Al–O nearest across (its joined cell's furthest atom, of P, moved 1.90 Å; less sure, for a field in a slab, next to no gap in the joined cell, states deep in a bare slab's gap, a rearranged joined cell and a rearranged bare slab)"], "bonding": "shortest distance across 1.83 Å (Al–O, the film's atom first); contacts within 1.17 times their covalent radii and 0.7 Å of both atoms' shortest: Al–O 5.7 per nm² at 1.83 Å, P–Pr 7.7 per nm² at 3.00–3.17 Å", "structure": {"cell_A": [[7.764, 0.0, 0.0], [-3.882, 6.723, 0.0], [0.0, 0.0, 53.76]], "symbols": "O Pr O Pr O O Pr O Pr O O Pr O Pr O O Pr O Pr O O Pr O Pr O O Pr O Pr O O Pr O Pr O O Pr O Pr O O Pr O Pr O O Pr O Pr O O Pr O Pr O O Pr O Pr O Al P P P P Al Al Al Al P P P P Al Al Al Al P P P P Al Al Al Al P P P P Al Al Al Al P P P P Al Al Al Al P P P P Al Al Al Al P P P P Al Al Al", "substrate_atoms": 60, "positions_from_the_learned_potential_A": [[-0.0, 2.24, 7.44], [1.94, 1.12, 8.09], [0.0, 0.01, 9.65], [-0.0, 2.24, 11.16], [1.94, 1.12, 11.84], [0.0, 2.24, 13.63], [1.94, 1.12, 14.28], [0.0, 0.0, 15.77], [0.0, 2.24, 17.26], [1.94, 1.12, 17.91], [-0.02, 2.23, 19.78], [1.94, 1.08, 20.36], [-3.65, 6.6, 21.91], [0.01, 2.24, 23.41], [1.94, 1.14, 24.22], [-1.94, 5.6, 7.44], [-0.0, 4.48, 8.09], [-1.94, 3.37, 9.65], [-1.94, 5.6, 11.16], [0.0, 4.48, 11.84], [-1.94, 5.6, 13.63], [0.0, 4.48, 14.28], [-1.94, 3.36, 15.77], [-1.94, 5.6, 17.26], [0.0, 4.48, 17.91], [-1.94, 5.6, 19.62], [-0.04, 4.5, 20.36], [-1.94, 3.63, 21.91], [-1.94, 5.6, 23.36], [0.02, 4.47, 24.22], [3.88, 2.24, 7.44], [5.82, 1.12, 8.09], [3.88, 0.01, 9.65], [3.88, 2.24, 11.16], [5.82, 1.12, 11.84], [3.88, 2.24, 13.63], [5.82, 1.12, 14.28], [3.88, -0.0, 15.77], [3.88, 2.24, 17.26], [5.82, 1.12, 17.91], [3.91, 2.23, 19.77], [5.82, 1.12, 20.44], [-0.23, 6.6, 21.91], [3.87, 2.25, 23.41], [5.82, 1.12, 23.18], [1.94, 5.6, 7.44], [3.88, 4.48, 8.09], [1.94, 3.37, 9.65], [1.94, 5.6, 11.16], [3.88, 4.48, 11.84], [1.94, 5.6, 13.63], [3.88, 4.48, 14.28], [1.94, 3.36, 15.77], [1.94, 5.6, 17.26], [3.88, 4.48, 17.91], [1.94, 5.63, 19.78], [3.92, 4.5, 20.36], [1.94, 3.36, 22.07], [1.94, 5.6, 23.41], [3.86, 4.47, 24.21], [0.04, 0.04, 46.32], [-2.02, 5.64, 45.43], [2.04, 5.69, 45.44], [0.05, 2.13, 45.42], [3.88, 2.23, 45.47], [5.73, 1.24, 44.51], [2.08, 1.18, 44.52], [3.86, 4.35, 44.54], [0.02, 4.49, 44.92], [0.0, 4.48, 42.44], [3.89, 4.48, 42.18], [1.96, 1.12, 42.16], [5.81, 1.11, 42.2], [3.88, 6.72, 41.45], [-0.0, 6.72, 41.45], [5.82, 3.36, 41.45], [1.94, 3.36, 41.45], [1.94, 3.36, 39.08], [5.82, 3.36, 39.08], [-0.0, 6.72, 39.08], [3.88, 6.72, 39.08], [-1.94, 5.6, 38.3], [1.94, 5.6, 38.3], [-0.0, 2.24, 38.3], [3.88, 2.24, 38.3], [3.88, 2.24, 35.93], [-0.0, 2.24, 35.93], [1.94, 5.6, 35.93], [-1.94, 5.6, 35.93], [-0.0, 4.48, 35.15], [3.88, 4.48, 35.15], [1.94, 1.12, 35.15], [5.82, 1.12, 35.15], [5.82, 1.12, 32.78], [1.94, 1.12, 32.78], [3.88, 4.48, 32.78], [-0.0, 4.48, 32.78], [1.94, 3.36, 32.0], [5.82, 3.36, 32.0], [-0.0, 6.72, 32.0], [3.88, 6.72, 32.0], [7.75, 0.01, 29.65], [3.89, 0.0, 29.65], [5.82, 3.35, 29.65], [1.94, 3.36, 29.62], [3.89, 2.23, 28.82], [-0.01, 2.23, 28.82], [1.94, 5.62, 28.82], [-1.94, 5.6, 28.94], [-1.94, 5.61, 26.59], [1.94, 5.77, 26.48], [-0.14, 2.16, 26.48], [4.02, 2.16, 26.49], [1.94, 1.22, 26.04], [3.79, 4.44, 26.03], [0.09, 4.44, 26.04]], "relaxed_positions_A": [[-0.0, 2.24, 7.44], [1.94, 1.12, 8.09], [0.0, 0.01, 9.65], [-0.0, 2.24, 11.16], [1.94, 1.12, 11.84], [0.0, 2.24, 13.63], [1.94, 1.12, 14.28], [0.0, 0.0, 15.77], [0.0, 2.24, 17.26], [1.94, 1.12, 17.91], [-0.02, 2.23, 19.74], [1.94, 1.07, 20.32], [-3.65, 6.59, 21.82], [0.01, 2.25, 23.33], [1.94, 1.13, 24.08], [-1.94, 5.6, 7.44], [-0.0, 4.48, 8.09], [-1.94, 3.37, 9.65], [-1.94, 5.6, 11.16], [0.0, 4.48, 11.84], [-1.94, 5.6, 13.63], [0.0, 4.48, 14.28], [-1.94, 3.36, 15.77], [-1.94, 5.6, 17.26], [0.0, 4.48, 17.91], [-1.94, 5.6, 19.58], [-0.04, 4.51, 20.32], [-1.94, 3.63, 21.82], [-1.94, 5.6, 23.28], [0.01, 4.48, 24.08], [3.88, 2.24, 7.44], [5.82, 1.12, 8.09], [3.88, 0.01, 9.65], [3.88, 2.24, 11.16], [5.82, 1.12, 11.84], [3.88, 2.24, 13.63], [5.82, 1.12, 14.28], [3.88, 0.0, 15.77], [3.88, 2.24, 17.26], [5.82, 1.12, 17.91], [3.9, 2.23, 19.74], [5.82, 1.12, 20.42], [-0.23, 6.59, 21.82], [3.87, 2.25, 23.33], [5.82, 1.12, 23.02], [1.94, 5.6, 7.44], [3.88, 4.48, 8.09], [1.94, 3.37, 9.65], [1.94, 5.6, 11.16], [3.88, 4.48, 11.84], [1.94, 5.6, 13.63], [3.88, 4.48, 14.28], [1.94, 3.36, 15.77], [1.94, 5.6, 17.26], [3.88, 4.48, 17.91], [1.94, 5.63, 19.74], [3.92, 4.51, 20.32], [1.94, 3.36, 21.97], [1.94, 5.59, 23.33], [3.87, 4.48, 24.08], [0.04, 0.04, 46.2], [-2.02, 5.64, 45.31], [2.04, 5.69, 45.31], [0.05, 2.13, 45.3], [3.88, 2.23, 45.35], [5.73, 1.24, 44.39], [2.08, 1.18, 44.4], [3.86, 4.36, 44.42], [0.02, 4.49, 44.8], [0.0, 4.48, 42.32], [3.89, 4.49, 42.05], [1.96, 1.12, 42.04], [5.81, 1.11, 42.08], [3.88, 6.72, 41.33], [-0.0, 6.72, 41.33], [5.82, 3.36, 41.33], [1.94, 3.36, 41.33], [1.94, 3.36, 38.96], [5.82, 3.36, 38.96], [-0.0, 6.72, 38.96], [3.88, 6.72, 38.96], [-1.94, 5.6, 38.18], [1.94, 5.6, 38.18], [-0.0, 2.24, 38.18], [3.88, 2.24, 38.18], [3.88, 2.24, 35.81], [-0.0, 2.24, 35.81], [1.94, 5.6, 35.81], [-1.94, 5.6, 35.81], [-0.0, 4.48, 35.03], [3.88, 4.48, 35.03], [1.94, 1.12, 35.03], [5.82, 1.12, 35.03], [5.82, 1.12, 32.66], [1.94, 1.12, 32.66], [3.88, 4.48, 32.66], [-0.0, 4.48, 32.66], [1.94, 3.36, 31.87], [5.82, 3.36, 31.87], [-0.0, 6.72, 31.87], [3.88, 6.72, 31.87], [7.75, 0.01, 29.52], [3.89, 0.01, 29.52], [5.82, 3.35, 29.52], [1.94, 3.36, 29.48], [3.89, 2.24, 28.69], [-0.01, 2.24, 28.69], [1.94, 5.62, 28.69], [-1.94, 5.6, 28.82], [-1.94, 5.6, 26.46], [1.94, 5.78, 26.33], [-0.15, 2.15, 26.33], [4.04, 2.15, 26.33], [1.94, 1.22, 25.9], [3.8, 4.43, 25.9], [0.09, 4.43, 25.9]], "largest_force_eV_per_A": 0.034}, "notes_on_the_results": {"warnings": ["AlP's bare levels, and so the dipole, are those of its partly filled plane, and may be far from a real surface's. So may the line-up, where the crystals hardly bond."]}, "run_times": ["structure search with the learned potential PET-MAD and D3 (116 atoms): 283 s on 16 vCPUs (AMD EPYC).", "r²SCAN+rVV10 potentials and edges of a bulk crystal in our DFT code, 2 runs (2 to 5 atoms): 10 to 12 s each on 16 vCPUs (AMD EPYC, Intel Xeon).", "HSE06 band edges of a bulk crystal in our DFT code (5 atoms): 28 s on 16 vCPUs (Intel Xeon).", "HSE06 band edges of a bulk crystal in our DFT code (2 atoms): 4 s on 16 vCPUs (AMD EPYC).", "r²SCAN+rVV10 relaxation of a slab in our DFT code, 5 runs (56 to 116 atoms): 37 to 2,282 s each on 16 vCPUs (AMD EPYC, Intel Xeon).", "r²SCAN+rVV10 single point of a slab in our DFT code, 5 runs (56 to 116 atoms): 20 to 219 s each on 16 vCPUs (AMD EPYC, Intel Xeon)."]}